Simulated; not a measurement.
{"formula": "NbS2", "space_group": "P-6m2", "property": "magnetic ground state among collinear orders", "method": {"name": "r²SCAN+rVV10", "program": "dft", "known_error": "On metals with no moment on V to Ni or in an f shell in our tests, it told rightly whether a magnet has a net moment or is an antiferromagnet in 4 of 7, gave moments to 7 of 18 that have no magnetic order, and made weak magnets' moments several times too large. Its competing phases and elements may have used any of our builds. Put on one zero, their energies agreed within 0.13 meV per atom in nine of ten, but about one magnetic run in fifty ended in another state."}, "notes": ["The moments are spins alone, and a site's is that within a sphere whose radius is about 0.4 of its atom's shortest bond.", "A label such as Nb1 counts that element's sites, in the structure's order.", "r²SCAN+rVV10 can give a metal moments that are too large, or that the real one lacks, and can choose the wrong order."], "caution": "Some of these results are doubtful; see the notes after them.", "structure": {"cell": {"a": 3.344, "c": 24.343}, "sites": [["Nb", "1a", 0, 0, 0], ["Nb", "1d", "1/3", "2/3", 0.5], ["Nb", "2g", 0, 0, 0.2484], ["S", "2g", 0, 0, 0.4359], ["S", "2h", "1/3", "2/3", 0.064], ["S", "2i", "2/3", "1/3", 0.1845], ["S", "2i", "2/3", "1/3", 0.3126]], "relaxed_in": "r²SCAN+rVV10", "starting_structure": "a guess, made by putting other elements into another crystal's structure, and relaxing or resizing it with learned potentials"}, "values": {"magnetic_order": "ferromagnetic", "kind_of_order_is_decided_in_this_method": false, "net_moment_μB_per_formula_unit": 0.83, "magnetisation_T": 0.16, "site_moments_μB": {"Nb1": 0.42, "Nb2": 0.46, "Nb3": 0.44}, "spin_polarisation_at_fermi_level_percent": -72, "list_of_orders": [{"order": "parallel spins", "energy_meV_per_magnetic_atom": 0}, {"order": "spins opposed in none of the Nb1–Nb3 pairs at 6.05 Å and all of the Nb2–Nb3 pairs at 6.42 Å", "energy_meV_per_magnetic_atom": 1.5}, {"order": "spins opposed in half of the Nb1–Nb3 pairs at 6.05 Å and half of the Nb2–Nb3 pairs at 6.42 Å", "energy_meV_per_magnetic_atom": 2.2}]}, "ground_state": {"method": "r²SCAN+rVV10", "program": "dft", "energy_above_hull_meV_per_atom": 0}, "notes_on_the_results": {"notes": ["By their coarse meshes of k-points, the list's energies can be several meV off.", "The polarisation is averaged over about 0.1 eV, and is negative since it favours the minority spin.", "The magnetic order is undecided, since the lowest states are too close to rank with confidence. One of them has a net moment of 0.4 μB per formula unit, and the values are for another.", "This is the lowest state found from ten collinear starts. The list's distances and energies, per Nb, are from rougher runs with fewer k-points, on the structure relaxed from parallel spins. With the two compared states relaxed and with the full k-points, the best other state lies 1.4 meV per Nb higher. The list leaves out further states, from +3.3 up.", "It isn't a half-metal: the minority spin has a gap of 0.23 eV, but the Fermi level lies 0.11 eV above it."]}}